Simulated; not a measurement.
{"material": "P6₃/mmc Zn(0001) on P-3m1 ZrSe₂(0001)", "family": "metals on semiconductors and insulators", "design": {"substrate": "ZrSe2", "film": "Zn", "fit": 1}, "method": "One abrupt interface between two stoichiometric slabs in vacuum, at 0 K, with the film strained to the substrate. Indices are on the axes of each space group's standard setting. Each crystal was relaxed beforehand in r²SCAN+rVV10 in VASP. The learned potential PET-MAD ranked its faces and endings, and with D3 chose the arrangement, and but for magnetic metals and some other magnets set the film's thinning and inner displacements and each slab's far face, which DFT holds as they are. r²SCAN+rVV10 in our DFT code (PAW, 480 eV, dipole correction) relaxed up to 6 Å on each side of the interface, and the same atoms of each slab alone, for up to three pairs of endings. The values are those of the pair with the highest work of separation less the cost of its two cuts, which is the potential's less what the bare slabs gain in DFT. Band edges are those of the unstrained bulk crystals in HSE06, plus any spin–orbit shift from r²SCAN in VASP, lined up by the atoms' potentials in each slab's middle, and followed to the interface along any field there.", "check_against_measurements": {"summary": "The barriers were compared with published measurements on 249 pairs, whatever face was measured and with a pair's two barriers related by its measured gap, and were 0.45 eV off for electrons and 0.53 for holes (root mean square), with the largest misses on wide gaps. Their differences between two substrates under one metal beat predicting none, though for electrons only narrowly without the gaps of over 5 eV, but those between two metals on one substrate didn't: they were 0.44 eV off against 0.38, though 70% of those measured at 0.2 eV or more had the right sign. The works were compared with those of 62 pairs, mostly from liquid drops on ceramics or glass and then raised by 28% (the median by which the solid metals' calculated surface energies exceed their liquids' measured surface tensions), and were 0.76 J/m² too high on average, most of all on nitrides, SiC and diamond, and their differences were worse than predicting none (1.04 against 0.54 J/m²). The dipole is unchecked. Where two metals' barriers were calculated to differ by 0.65 eV or more, the measured difference was typically a third of that, so a ranking of metals is the calculation's, and may not hold in real contacts. The 25 electron barriers that were calculated at 0.6 eV or less, with 1.5 eV or more for holes, were 0.5 eV too low on average. About a fifth of the library was added after this comparison: most of its magnets, ordered alloys and semimetals, every crystal of over 24 atoms, and those with Pr, Nd or a noble gas. Eleven electron barriers with those metals, seven of them Cr's, were then 0.77 eV off, or 0.43 without Cr on BN, which was 2.2 eV too low. Three more were stopped unfinished.", "properties": {"electron barrier": {"bar": "missed, with an error in a change of substrate of 0.63 eV, against a bar of 0.40 and 1.31 for predicting no change", "least_change_taken_as_resolved": "0.65 eV"}, "hole barrier": {"bar": "missed, with an error in a change of substrate of 0.80 eV, against a bar of 0.40 and 1.71 for predicting no change", "least_change_taken_as_resolved": "0.8 eV"}}, "failed": {"a barrier's change between two metals on one substrate": "an error of 0.44 eV, against a bar of 0.40 and 0.38 for predicting no change", "work of separation": "an error in a change of 1.04 J/m², against a bar of 0.45 and 0.54 for predicting no change"}}, "warnings": ["Nothing tests how far the two crystals would react in time, or whether this interface could be grown. Other faces, endings or oxygen contents can give very different values."], "caution": "Some of these results are doubtful; see the notes after them.", "substrate": {"formula": "ZrSe2", "space_group": "P-3m1", "lattice_lengths_A": [3.796, 3.796, 6.192], "face": "(0001)", "cells_in_the_ending": 1, "outer_planes_before_relaxing": "Se, Zr at 1.6 Å", "on_the_relaxed_bare_face": "each element's outermost atom lies at a depth of 0.0 Å for Se and 1.6 Å for Zr", "hse06_gap_eV": 0.85, "r2scan_rvv10_gap_without_spin_orbit_coupling_eV": 0.6, "spin_orbit_coupling_included": true, "bare_ionisation_energy_eV": 5.94, "bare_electron_affinity_eV": 5.1}, "film": {"formula": "Zn", "space_group": "P6_3/mmc", "lattice_lengths_A": [2.628, 2.628, 4.727], "face": "(0001)", "cells_in_the_ending": 1, "outer_planes_before_relaxing": "Zn, Zn at 2.4 Å", "note": "The lattice lengths are the unstrained crystal's, and the bare levels the strained film's.", "bare_work_function_eV": 4.26}, "fit": "9 cells of Zn(0001) on 4 of ZrSe₂(0001), with [2-1-10] along [11-20], in 49.9 Å² and 93 atoms; the film is strained by −3.7% and −3.7% in the plane and +7.9% along its normal", "values": {"electron_barrier_eV": 0.15, "hole_barrier_eV": 0.7, "work_of_separation_J_per_m2": 0.57, "shortest_distance_across_A": 2.65, "interface_dipole_eV": -0.99}, "standard_errors": {"electron_barrier_eV": 0.2, "hole_barrier_eV": 0.2, "interface_dipole_eV": 0.2}, "definitions": {"electron_barrier_eV": "The substrate's conduction edge less the Fermi level.", "hole_barrier_eV": "The Fermi level less the substrate's valence edge.", "work_of_separation_J_per_m2": "The energy to part the interface into two relaxed slabs, with the film still strained.", "shortest_distance_across_A": "The shortest distance between an atom of the substrate and one of the film.", "interface_dipole_eV": "How far joining raises the film's levels against the substrate's, from where a common vacuum level puts them.", "standard_errors": "Rough allowances for tied endings, a field in a slab, charge in r²SCAN's bands or a semimetal's gap on the k-mesh. They aren't statistical, and leave out the method's own error."}, "search": ["the learned potential PET-MAD, with D3's dispersion, relaxed 32 placings, and has a work of separation of 0.82 J/m² for this one", "ZrSe₂ ends, before relaxing and in one cell of its face, in Se, Zr at 1.6 Å", "Zn ends, before relaxing and in one cell of its face, in Zn, Zn at 2.4 Å"], "other_endings": [], "bonding": "shortest distance across 2.65 Å (Zn–Se, the film's atom first); contacts within 1.17 times their covalent radii and 0.7 Å of both atoms' shortest: Zn–Se 6.0 per nm² at 2.65–2.67 Å", "structure": {"cell_A": [[7.592, 0.0, 0.0], [-3.796, 6.575, 0.0], [0.0, 0.0, 48.0]], "symbols": "Se Zr Se Se Zr Se Se Zr Se Se Zr Se Se Zr Se Se Zr Se Se Zr Se Se Zr Se Se Zr Se Se Zr Se Se Zr Se Se Zr Se Se Zr Se Se Zr Se Se Zr Se Se Zr Se Zn Zn Zn Zn Zn Zn Zn Zn Zn Zn Zn Zn Zn Zn Zn Zn Zn Zn Zn Zn Zn Zn Zn Zn Zn Zn Zn Zn Zn Zn Zn Zn Zn Zn Zn Zn Zn Zn Zn Zn Zn Zn Zn Zn Zn", "substrate_atoms": 48, "positions_from_the_learned_potential_A": [[1.9, 1.1, 6.61], [3.79, 6.57, 8.18], [-0.0, 2.19, 9.73], [1.9, 1.1, 12.75], [0.0, 0.0, 14.32], [-0.0, 2.19, 15.89], [1.9, 1.1, 18.94], [0.0, 0.0, 20.51], [-0.0, 2.19, 22.08], [1.88, 1.07, 25.09], [3.76, 6.54, 26.61], [-0.04, 2.18, 28.2], [0.0, 4.38, 6.61], [5.69, 3.28, 8.18], [-1.9, 5.48, 9.73], [-0.0, 4.38, 12.75], [-1.9, 3.29, 14.32], [-1.9, 5.48, 15.89], [-0.0, 4.38, 18.94], [-1.9, 3.29, 20.51], [-1.9, 5.48, 22.08], [-0.01, 4.37, 25.05], [5.67, 3.26, 26.55], [-1.92, 5.44, 28.2], [5.7, 1.1, 6.61], [-0.0, 6.57, 8.18], [3.79, 2.19, 9.73], [5.69, 1.1, 12.75], [3.8, -0.0, 14.32], [3.8, 2.19, 15.89], [5.69, 1.1, 18.94], [3.8, -0.0, 20.51], [3.8, 2.19, 22.08], [5.67, 1.06, 25.05], [-0.01, 6.53, 26.61], [3.78, 2.18, 28.19], [3.8, 4.38, 6.61], [1.89, 3.28, 8.18], [1.9, 5.48, 9.73], [3.8, 4.38, 12.75], [1.9, 3.29, 14.32], [1.9, 5.48, 15.89], [3.8, 4.38, 18.94], [1.9, 3.29, 20.51], [1.9, 5.48, 22.08], [3.75, 4.37, 25.05], [1.87, 3.27, 26.61], [1.88, 5.46, 28.24], [1.84, 2.49, 41.39], [3.1, 3.22, 38.84], [1.84, 2.5, 36.29], [3.1, 3.23, 33.76], [1.81, 2.5, 31.33], [4.37, 2.49, 41.39], [5.64, 3.22, 38.84], [4.37, 2.5, 36.29], [5.62, 3.23, 33.63], [4.32, 2.49, 30.76], [-0.69, 2.49, 41.39], [0.57, 3.22, 38.84], [-0.69, 2.5, 36.29], [0.55, 3.24, 33.83], [-0.7, 2.49, 30.76], [3.11, 0.3, 41.39], [4.37, 1.03, 38.84], [3.1, 0.3, 36.29], [4.36, 1.05, 33.81], [3.07, 0.31, 31.33], [5.64, 0.3, 41.39], [6.9, 1.03, 38.84], [5.63, 0.3, 36.29], [6.88, 1.05, 33.79], [5.6, 0.34, 31.16], [0.57, 0.3, 41.39], [1.84, 1.03, 38.84], [0.57, 0.3, 36.29], [1.82, 1.04, 33.76], [0.53, 0.3, 31.34], [0.57, 4.69, 41.39], [1.84, 5.41, 38.84], [0.57, 4.69, 36.29], [1.83, 5.43, 33.58], [0.5, 4.66, 31.3], [3.11, 4.69, 41.39], [4.37, 5.41, 38.84], [3.1, 4.69, 36.29], [4.36, 5.41, 33.8], [3.09, 4.67, 31.13], [-1.96, 4.69, 41.39], [-0.69, 5.41, 38.84], [-1.96, 4.69, 36.29], [-0.71, 5.42, 33.79], [-1.99, 4.72, 30.76]], "relaxed_positions_A": [[1.9, 1.1, 6.61], [3.79, 6.57, 8.18], [-0.0, 2.19, 9.73], [1.9, 1.1, 12.75], [0.0, 0.0, 14.32], [0.0, 2.19, 15.89], [1.9, 1.1, 18.94], [0.0, 0.0, 20.51], [0.0, 2.19, 22.08], [1.86, 1.07, 25.09], [3.75, 6.54, 26.62], [-0.06, 2.18, 28.2], [0.0, 4.38, 6.61], [5.69, 3.28, 8.18], [-1.9, 5.48, 9.73], [0.0, 4.38, 12.75], [-1.9, 3.29, 14.32], [-1.9, 5.48, 15.89], [0.0, 4.38, 18.94], [-1.9, 3.29, 20.51], [-1.9, 5.48, 22.08], [-0.02, 4.37, 25.04], [5.66, 3.26, 26.54], [-1.93, 5.43, 28.2], [5.7, 1.1, 6.61], [-0.0, 6.57, 8.18], [3.79, 2.19, 9.73], [5.69, 1.1, 12.75], [3.8, 0.0, 14.32], [3.8, 2.19, 15.89], [5.69, 1.1, 18.94], [3.8, 0.0, 20.51], [3.8, 2.19, 22.08], [5.66, 1.05, 25.04], [-0.02, 6.54, 26.62], [3.78, 2.18, 28.2], [3.8, 4.38, 6.61], [1.89, 3.28, 8.18], [1.9, 5.48, 9.73], [3.8, 4.38, 12.75], [1.9, 3.29, 14.32], [1.9, 5.48, 15.89], [3.8, 4.38, 18.94], [1.9, 3.29, 20.51], [1.9, 5.48, 22.08], [3.74, 4.37, 25.05], [1.86, 3.28, 26.62], [1.86, 5.45, 28.24], [1.82, 2.51, 41.37], [3.09, 3.23, 38.82], [1.82, 2.51, 36.27], [3.1, 3.24, 33.82], [1.83, 2.51, 31.4], [4.35, 2.51, 41.37], [5.62, 3.23, 38.82], [4.35, 2.51, 36.27], [5.62, 3.24, 33.88], [4.34, 2.49, 30.77], [-0.71, 2.51, 41.37], [0.56, 3.23, 38.82], [-0.71, 2.51, 36.27], [0.55, 3.23, 33.83], [-0.68, 2.49, 30.78], [3.09, 0.31, 41.37], [4.35, 1.04, 38.82], [3.09, 0.32, 36.27], [4.36, 1.05, 33.84], [3.09, 0.31, 31.38], [5.62, 0.31, 41.37], [6.88, 1.04, 38.82], [5.62, 0.32, 36.27], [6.88, 1.05, 33.82], [5.62, 0.34, 31.26], [0.56, 0.31, 41.37], [1.82, 1.04, 38.82], [0.56, 0.32, 36.27], [1.82, 1.04, 33.81], [0.56, 0.31, 31.41], [0.56, 4.7, 41.37], [1.82, 5.42, 38.82], [0.56, 4.7, 36.27], [1.82, 5.43, 33.7], [0.53, 4.68, 31.29], [3.09, 4.7, 41.37], [4.35, 5.42, 38.82], [3.09, 4.7, 36.27], [4.36, 5.42, 33.82], [3.12, 4.68, 31.28], [-1.97, 4.7, 41.37], [-0.71, 5.42, 38.82], [-1.97, 4.7, 36.27], [-0.71, 5.42, 33.84], [-1.97, 4.72, 30.78]], "largest_force_eV_per_A": 0.02}, "notes_on_the_results": {"known_limit": "Against measurements of liquid metals on crystals with a gap, this method's works of separation did worse than predicting no change. They are those of ideal, clean faces, and can be many times the measured ones, above all on diamond, SiC and nitrides. ", "warnings": ["The Fermi level has reached r²SCAN's own conduction band, whose carriers hold it back, so the barriers are less sure. The edges are read just behind the relaxed atoms."]}, "run_times": ["structure search with the learned potential PET-MAD and D3 (93 atoms): 82 s on 16 vCPUs (Intel Xeon).", "r²SCAN+rVV10 potentials and edges of a bulk crystal in our DFT code (3 atoms): 6 s on 16 vCPUs (AMD EPYC).", "HSE06 band edges of a bulk crystal in our DFT code (3 atoms): 7 s on 16 vCPUs (AMD EPYC).", "r²SCAN+rVV10 relaxation of a slab in our DFT code, 3 runs (45 to 93 atoms): 64 to 641 s each on 16 vCPUs (Intel Xeon).", "r²SCAN+rVV10 single point of a slab in our DFT code, 3 runs (45 to 93 atoms): 59 to 374 s each on 16 vCPUs (Intel Xeon)."]}